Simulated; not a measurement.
{"material": "Pm-3n Mo₃Ga(100) on Pca2₁ ZrO₂(100)", "family": "metals on semiconductors and insulators", "design": {"substrate": "ZrO2 Pca2_1", "film": "Mo3Ga", "fit": 1}, "method": "One abrupt interface between two stoichiometric slabs in vacuum, at 0 K, with the film strained to the substrate. Indices are on the axes of each space group's standard setting. Each crystal was relaxed beforehand in r²SCAN+rVV10 in VASP. The learned potential PET-MAD ranked its faces and endings, and with D3 chose the arrangement, and but for magnetic metals and some other magnets set the film's thinning and inner displacements and each slab's far face, which DFT holds as they are. r²SCAN+rVV10 in our DFT code (PAW, 480 eV, dipole correction) relaxed up to 6 Å on each side of the interface, and the same atoms of each slab alone, for up to three pairs of endings. The values are those of the pair with the highest work of separation less the cost of its two cuts, which is the potential's less what the bare slabs gain in DFT. Band edges are those of the unstrained bulk crystals in HSE06, plus any spin–orbit shift from r²SCAN in VASP, lined up by the atoms' potentials in each slab's middle, and followed to the interface along any field there.", "check_against_measurements": {"summary": "The barriers were compared with published measurements on 249 pairs, whatever face was measured and with a pair's two barriers related by its measured gap, and were 0.45 eV off for electrons and 0.53 for holes (root mean square), with the largest misses on wide gaps. Their differences between two substrates under one metal beat predicting none, though for electrons only narrowly without the gaps of over 5 eV, but those between two metals on one substrate didn't: they were 0.44 eV off against 0.38, though 70% of those measured at 0.2 eV or more had the right sign. The works were compared with those of 62 pairs, mostly from liquid drops on ceramics or glass and then raised by 28% (the median by which the solid metals' calculated surface energies exceed their liquids' measured surface tensions), and were 0.76 J/m² too high on average, most of all on nitrides, SiC and diamond, and their differences were worse than predicting none (1.04 against 0.54 J/m²). The dipole is unchecked. Where two metals' barriers were calculated to differ by 0.65 eV or more, the measured difference was typically a third of that, so a ranking of metals is the calculation's, and may not hold in real contacts. The 25 electron barriers that were calculated at 0.6 eV or less, with 1.5 eV or more for holes, were 0.5 eV too low on average. About a fifth of the library was added after this comparison: most of its magnets, ordered alloys and semimetals, every crystal of over 24 atoms, and those with Pr, Nd or a noble gas. Eleven electron barriers with those metals, seven of them Cr's, were then 0.77 eV off, or 0.43 without Cr on BN, which was 2.2 eV too low. Three more were stopped unfinished.", "properties": {"electron barrier": {"bar": "missed, with an error in a change of substrate of 0.63 eV, against a bar of 0.40 and 1.31 for predicting no change", "least_change_taken_as_resolved": "0.65 eV"}, "hole barrier": {"bar": "missed, with an error in a change of substrate of 0.80 eV, against a bar of 0.40 and 1.71 for predicting no change", "least_change_taken_as_resolved": "0.8 eV"}}, "failed": {"a barrier's change between two metals on one substrate": "an error of 0.44 eV, against a bar of 0.40 and 0.38 for predicting no change", "work of separation": "an error in a change of 1.04 J/m², against a bar of 0.45 and 0.54 for predicting no change"}}, "known_limit": "Against measurements of liquid metals on crystals with a gap, this method's works of separation did worse than predicting no change. They are those of ideal, clean faces, and can be many times the measured ones, above all on diamond, SiC and nitrides.", "warnings": ["Nothing tests how far the two crystals would react in time, or whether this interface could be grown. Other faces, endings or oxygen contents can give very different values."], "caution": "Some of these results are doubtful; see the notes after them.", "substrate": {"formula": "ZrO2", "space_group": "Pca2_1", "lattice_lengths_A": [5.272, 5.064, 5.085], "face": "(100)", "cells_in_the_ending": 1, "outer_planes_before_relaxing": "O, O at 0.5 Å, Zr at 1.1 Å, Zr at 1.4 Å (the cut goes through a plane of O₂, and leaves it partly filled, with O)", "on_the_relaxed_bare_face": "each element's outermost atom lies at a depth of 0.0 Å for O and 0.9 Å for Zr", "hse06_gap_eV": 5.5, "r2scan_rvv10_gap_without_spin_orbit_coupling_eV": 4.39, "spin_orbit_coupling_included": true, "bare_ionisation_energy_eV": 8.54, "bare_electron_affinity_eV": 3.04}, "film": {"formula": "Mo3Ga", "space_group": "Pm-3n", "lattice_lengths_A": [4.935, 4.935, 4.935], "face": "(100)", "cells_in_the_ending": 1, "outer_planes_before_relaxing": "Mo, Mo₂Ga at 1.2 Å, Mo at 2.5 Å", "on_the_relaxed_bare_face": "each element's outermost atom lies at a depth of 0.0 Å for Mo and 0.9 Å for Ga", "note": "The lattice lengths are the unstrained crystal's, and the bare levels the strained film's.", "bare_work_function_eV": 4.01}, "fit": "1 cell of Mo₃Ga(100) on 1 of ZrO₂(100), with [001] along [010], in 25.8 Å² and 62 atoms; the film is strained by +3.0% and +2.6% in the plane and −1.1% along its normal", "values": {"electron_barrier_eV": 1.6, "hole_barrier_eV": 3.9, "work_of_separation_J_per_m2": 2.21, "shortest_distance_across_A": 2.02, "interface_dipole_eV": -0.63}, "standard_errors": {}, "definitions": {"electron_barrier_eV": "The substrate's conduction edge less the Fermi level.", "hole_barrier_eV": "The Fermi level less the substrate's valence edge.", "work_of_separation_J_per_m2": "The energy to part the interface into two relaxed slabs, with the film still strained.", "shortest_distance_across_A": "The shortest distance between an atom of the substrate and one of the film.", "interface_dipole_eV": "How far joining raises the film's levels against the substrate's, from where a common vacuum level puts them."}, "search": ["the learned potential PET-MAD, with D3's dispersion, relaxed 32 placings of 2 pairs of endings, and has a work of separation of 2.19 J/m² for this one", "ZrO₂ ends, before relaxing and in one cell of its face, in O, O at 0.5 Å, Zr at 1.1 Å, Zr at 1.4 Å (the cut goes through a plane of O₂, and leaves it partly filled, with O)", "Mo₃Ga ends, before relaxing and in one cell of its face, in Mo, Mo₂Ga at 1.2 Å, Mo at 2.5 Å"], "other_endings": ["in the same DFT with Mo₃Ga ending in Mo₂Ga, Mo at 1.2 Å, Mo₂Ga at 2.5 Å, which ranks 0.25 J/m² behind: electron barrier 1.28 eV, hole barrier 4.23 eV, dipole +0.33 eV and work of separation 1.96 J/m², with a bare work function of 4.64 eV for Mo₃Ga and Ga–O nearest across (its joined cell's furthest atom, of O, moved 0.56 Å)"], "bonding": "shortest distance across 2.02 Å (Mo–O, the film's atom first); contacts within 1.17 times their covalent radii and 0.7 Å of both atoms' shortest: Mo–O 11.6 per nm² at 2.02–2.19 Å, Ga–Zr 3.9 per nm² at 3.21 Å, Mo–Zr 3.9 per nm² at 3.76 Å", "structure": {"cell_A": [[5.064, 0.0, 0.0], [0.0, 5.085, 0.0], [0.0, 0.0, 43.2]], "symbols": "O O Zr Zr O O O O Zr Zr O O O O Zr Zr O O O O Zr Zr O O O O Zr Zr O O O O Zr Zr O O O O Zr Zr O O Mo Mo Ga Mo Mo Mo Ga Mo Mo Mo Ga Mo Mo Mo Ga Mo Mo Mo Ga Mo", "substrate_atoms": 42, "positions_from_the_learned_potential_A": [[0.03, 3.84, 6.59], [2.51, 1.14, 6.78], [1.22, 2.55, 7.54], [3.83, 5.04, 7.7], [2.74, 3.48, 8.4], [0.1, 1.27, 8.65], [0.11, 3.8, 9.19], [2.77, 0.86, 9.52], [3.85, 2.54, 10.14], [1.19, 5.06, 10.43], [2.21, 3.31, 11.02], [4.89, 1.26, 11.44], [4.88, 3.8, 11.76], [2.17, 0.71, 12.23], [1.18, 2.55, 12.77], [3.88, 0.01, 13.09], [2.89, 3.25, 13.63], [0.19, 1.27, 14.16], [0.19, 3.81, 14.34], [2.89, 0.71, 14.87], [3.88, 2.55, 15.41], [1.18, 0.01, 15.73], [2.17, 3.25, 16.27], [4.87, 1.27, 16.79], [4.87, 3.81, 16.98], [2.17, 0.71, 17.51], [1.18, 2.55, 18.04], [3.88, 0.01, 18.37], [2.89, 3.25, 18.9], [0.18, 1.27, 19.44], [0.18, 3.82, 19.65], [2.88, 0.72, 20.19], [3.86, 2.55, 20.67], [1.17, 0.0, 20.99], [2.16, 3.26, 21.51], [4.89, 1.29, 22.05], [4.91, 3.86, 22.34], [2.17, 0.74, 22.89], [1.17, 2.53, 23.33], [3.89, 0.04, 23.62], [2.87, 3.35, 23.97], [5.04, 1.42, 24.69], [0.72, 1.37, 36.27], [0.71, 4.0, 36.27], [3.25, 0.14, 36.61], [3.24, 2.68, 35.44], [1.98, 0.14, 34.13], [4.5, 0.14, 34.12], [0.71, 2.68, 34.03], [3.24, 2.68, 32.94], [0.71, 1.4, 31.7], [0.71, 3.96, 31.7], [3.24, 0.14, 31.7], [3.23, 2.68, 30.51], [1.97, 0.13, 29.28], [4.51, 0.14, 29.24], [0.69, 2.66, 29.29], [3.19, 2.67, 28.06], [0.69, 1.45, 26.81], [0.65, 3.95, 26.94], [3.18, 0.14, 26.79], [3.74, 2.78, 25.71]], "relaxed_positions_A": [[0.03, 3.84, 6.59], [2.51, 1.14, 6.78], [1.22, 2.55, 7.54], [3.83, 5.04, 7.7], [2.74, 3.48, 8.4], [0.1, 1.27, 8.65], [0.11, 3.8, 9.19], [2.77, 0.86, 9.52], [3.85, 2.54, 10.14], [1.19, 5.06, 10.43], [2.21, 3.31, 11.02], [4.89, 1.26, 11.44], [4.88, 3.8, 11.76], [2.17, 0.71, 12.23], [1.18, 2.55, 12.77], [3.88, 0.01, 13.09], [2.89, 3.25, 13.63], [0.19, 1.27, 14.16], [0.19, 3.81, 14.34], [2.89, 0.71, 14.87], [3.88, 2.55, 15.41], [1.18, 0.01, 15.73], [2.17, 3.25, 16.27], [4.87, 1.27, 16.79], [4.87, 3.81, 16.98], [2.17, 0.71, 17.51], [1.18, 2.55, 18.04], [3.88, 0.01, 18.37], [2.89, 3.25, 18.9], [0.19, 1.28, 19.41], [0.17, 3.83, 19.64], [2.89, 0.71, 20.17], [3.87, 2.56, 20.69], [1.18, 0.0, 21.0], [2.16, 3.25, 21.48], [4.87, 1.29, 22.04], [4.94, 3.85, 22.34], [2.15, 0.71, 22.86], [1.17, 2.5, 23.37], [3.88, 0.01, 23.6], [2.91, 3.31, 23.91], [5.07, 1.34, 24.67], [0.73, 1.32, 36.21], [0.73, 3.95, 36.2], [3.26, 0.09, 36.55], [3.26, 2.64, 35.38], [2.0, 0.09, 34.07], [4.52, 0.09, 34.06], [0.72, 2.64, 33.97], [3.26, 2.63, 32.88], [0.72, 1.36, 31.64], [0.72, 3.91, 31.63], [3.26, 0.09, 31.63], [3.28, 2.64, 30.44], [2.01, 0.08, 29.21], [4.56, 0.09, 29.2], [0.73, 2.61, 29.22], [3.27, 2.61, 28.03], [0.74, 1.39, 26.73], [0.71, 3.87, 26.85], [3.2, 0.08, 26.74], [3.69, 2.7, 25.68]], "largest_force_eV_per_A": 0.033}, "notes_on_the_results": {"warnings": ["ZrO₂'s bare levels, and so the dipole, are those of its partly filled plane, and may be far from a real surface's. So may the line-up, where the crystals hardly bond."]}, "run_times": ["structure search with the learned potential PET-MAD and D3 (62 atoms): 137 s on 16 vCPUs (Intel Xeon).", "r²SCAN+rVV10 potentials and edges of a bulk crystal in our DFT code (12 atoms): 8 s on 16 vCPUs (Intel Xeon).", "HSE06 band edges of a bulk crystal in our DFT code (12 atoms): 8 s on 16 vCPUs (AMD EPYC).", "r²SCAN+rVV10 relaxation of a slab in our DFT code, 5 runs (20 to 62 atoms): 28 to 207 s each on 16 vCPUs (AMD EPYC, Intel Xeon).", "r²SCAN+rVV10 single point of a slab in our DFT code, 5 runs (20 to 62 atoms): 13 to 74 s each on 16 vCPUs (AMD EPYC)."]}